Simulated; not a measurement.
{"formula": "Sr2ReO3N", "space_group": "Cmcm", "property": "Bader charges", "method": {"name": "r²SCAN, with Bader's analysis of the density", "program": "our DFT code", "known_error": "In our tests on over 100 crystals, our DFT code's and VASP's mean charges of an element differed by 0.01 e in the median, and by about 0.3 e at most, in perchlorates, where our DFT code's match a calculation with all the electrons."}, "notes": ["Sites are numbered by element in the order of the structure's list, and are given only where an element's atoms differ by 0.05 e or more.", "A Bader charge is not an oxidation state: in a salt it's usually smaller, and in an alloy it also counts how the atoms share the space.", "Our own script averages the atoms' charges, and gives any maximum of the density on a bond between two like atoms of a non-metal or metalloid to those atoms.", "Electrons between the atoms, as in an electride, count as an atom's unless the density has a maximum there.", "The values leave out spin–orbit coupling.", "The remaining notes are on the crystal's structure and ground state.", "Without a U, r²SCAN can turn an insulating oxide or halide with moments into a metal."], "caution": "The crystal's structure or ground state is in some doubt; see the notes after the results.", "values": {"mean_charges_e": {"Sr": 1.58, "Re": 2.26, "O": -1.36, "N": -1.33}, "charges_of_unlike_sites_e": {"O1": -1.31, "O2": -1.39}, "mean_basin_volumes_Å3": {"Sr": 16.3, "Re": 10.4, "O": 14.2, "N": 11.4}}, "structure": {"cell": {"a": 12.852, "b": 5.514, "c": 5.475}, "sites": [["Sr", "8g", 0.1479, 0.234, 0.25], ["Re", "4c", 0, 0.7249, 0.25], ["O", "4a", 0, 0, 0], ["O", "8g", 0.1617, 0.757, 0.25], ["N", "4b", 0, 0.5, 0]], "relaxed_in": "r²SCAN", "starting_structure": "a guess, made by putting other elements into another crystal's structure, and relaxing or resizing it with learned potentials"}, "ground_state": {"method": "r²SCAN", "program": "our DFT code", "energy_above_hull_meV_per_atom": 0, "magnetic_order": "ferromagnetic", "kind_of_order_is_decided_in_this_method": false}, "notes_on_the_results": {"notes": ["The remaining notes are on the crystal's structure and ground state.", "The magnetic order is undecided, since the lowest states are too close to rank with confidence. DFT often gives a metal weak moments that the real one lacks, so this one's may not be real."]}, "run_times": {"this_property": ["Our DFT code, r²SCAN single point with Bader charges (14 atoms, 576 k-points, spin-polarised): 49 s on 16 vCPUs (Intel Xeon)."]}}